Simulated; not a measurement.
{"series": "Adsorption of PH3 on AlN(10-10)", "what_changes": "how the surface is ended", "about": "These values are gathered from the members' own records, and the series may have further members that aren't given here. A pair of members is compared in the methods that have both. The methods disagree on it if two put it in opposite orders, each by more than any stated margin, and it's otherwise too close to tell if one is within that margin. Signs are counted likewise. A percentage is null where the mean size is within the margin. Agreement between methods doesn't show that they're right.", "quantities": [{"quantity": "adsorption energy, in eV", "methods_and_checks": ["Plane-wave PAW DFT, with one adsorbate in a periodic slab's cell. A learned potential proposed the poses, r²SCAN+rVV10 relaxed the best, and the other functionals took its lowest structure, which they relaxed again on metals and left as it was elsewhere, so another form may be lower in them. Each value is for the lowest structure found in which the adsorbate stays whole, counted from the clean slab and the free adsorbate, and is negative for binding. A member that reacted in every start, or in effect in its lowest structure, is missing. Reactions weren't searched for and no barrier was calculated, so a member with no remark on a lower product may be only metastable too. Members can also differ in their cell, as each one's coverage shows, and unlike surfaces in their slab's thickness and in how fully they're ended."], "members": [{"member": "bare AlN(10-10)", "note": "1.1 per nm²; P bonded to the surface's Al at 2.51 Å; its class is unchecked against measurements", "r²SCAN+rVV10": -1.13, "rev-vdW-DF2": -1.04, "RPBE-D3": -1.06, "HSE06-D3": -1.27, "ωB97M-V": -1.08}, {"member": "AlN(10-10), with one F on each top Al and one H on each top N", "note": "1.1 per nm²; no bond to the surface; its class is unchecked against measurements", "r²SCAN+rVV10": -0.4, "rev-vdW-DF2": -0.35, "RPBE-D3": -0.35, "HSE06-D3": -0.46, "ωB97M-V": -0.41}, {"member": "AlN(10-10), with one NH₂ on each top Al and one H on each top N", "note": "1.1 per nm²; no bond to the surface; its class is unchecked against measurements", "r²SCAN+rVV10": -0.25, "rev-vdW-DF2": -0.21, "RPBE-D3": -0.25, "HSE06-D3": -0.3, "ωB97M-V": -0.26}, {"member": "AlN(10-10), with one OH on each top Al and one H on each top N", "note": "1.1 per nm²; no bond to the surface; counted from a metastable form of the clean slab; its class is unchecked against measurements", "r²SCAN+rVV10": -0.31, "rev-vdW-DF2": -0.26, "RPBE-D3": -0.27, "HSE06-D3": -0.36, "ωB97M-V": -0.33}], "agreement": {"margin": 0.05, "all methods": {"on_each_member's_sign": {"agree": 4, "disagree": 0}, "on_each_pair's_order": {"agree": 5, "disagree": 0, "too_close_to_tell": 1}}, "rev-vdW-DF2 against r²SCAN+rVV10": {"on_each_member's_sign": {"agree": 4, "disagree": 0}, "on_each_pair's_order": {"agree": 5, "disagree": 0, "too_close_to_tell": 1}, "mean_difference": 0.0575, "mean_absolute_difference_as_percent_of_the_mean_size": 11.0, "mean_absolute_difference_in_changes_between_members_as_percent_of_their_mean_size": 5.5}, "RPBE-D3 against r²SCAN+rVV10": {"on_each_member's_sign": {"agree": 4, "disagree": 0}, "on_each_pair's_order": {"agree": 5, "disagree": 0, "too_close_to_tell": 1}, "mean_difference": 0.04, "mean_absolute_difference_as_percent_of_the_mean_size": 7.7, "mean_absolute_difference_in_changes_between_members_as_percent_of_their_mean_size": 8.1}, "HSE06-D3 against r²SCAN+rVV10": {"on_each_member's_sign": {"agree": 4, "disagree": 0}, "on_each_pair's_order": {"agree": 6, "disagree": 0}, "mean_difference": -0.075, "mean_absolute_difference_as_percent_of_the_mean_size": 14.4, "mean_absolute_difference_in_changes_between_members_as_percent_of_their_mean_size": 10.3}, "ωB97M-V against r²SCAN+rVV10": {"on_each_member's_sign": {"agree": 4, "disagree": 0}, "on_each_pair's_order": {"agree": 6, "disagree": 0}, "mean_difference": 0.0025, "mean_absolute_difference_as_percent_of_the_mean_size": 4.3, "mean_absolute_difference_in_changes_between_members_as_percent_of_their_mean_size": 7.7}}}]}